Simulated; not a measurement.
{"series": "Wet etching by F⁻, with 3 further water molecules: Si(GeH₃)–GeH₃, with H or OH on the centre", "what_changes": "the number of OH groups on the centre", "about": "These values are gathered from the members' own records, and the series may have further members that aren't given here. A pair of members is compared in the methods that have both. The methods disagree on it if two put it in opposite orders, each by more than any stated margin, and it's otherwise too close to tell if one is within that margin. Signs are counted likewise. A percentage is null where the mean size is within the margin. Agreement between methods doesn't show that they're right.", "quantities": [{"quantity": "the free-energy barrier at 25 °C, in kJ/mol, as the largest rise from the separate reactants, their complex or an intermediate", "methods_and_checks": ["Each cluster is a free molecule, whose name gives the bond that breaks after a dash, or as atoms 1 and 2 of its SMILES, and one step's rate isn't a film's etch rate. The functionals' values are def2-TZVPD single points by PySCF 2.15.1, in SMD water unless another continuum is named, on B3LYP-D4's structures, which a learned potential proposed, and with B3LYP-D4's vibrations. Any CCSD(T) is Psi4 1.11's DLPNO, with MP2's correction to the basis limit and ωB97M-V's solvation. The separate reactants are the cluster alone, and the etchant with its waters, each at 1 mol/L but for water, which is pure. Every method's barrier is along the path whose top is the lowest found by ωB97M-V, though it may start from a minimum beside that path, and every method's highest free energy is on that same path, which needn't be the lowest by the other methods. These calculations missed their check against measurements. ωB97M-V's barriers are 13 kJ/mol (17%) off on average for molecules in water, and order 49 of 53 clearly different pairs rightly, but its differences are about as far off as the measured ones are large. Against films' etch rates it's 27 kJ/mol (30%) off for Si, Ge and their compounds, and 44 (54%) too low for metals' oxides. It orders only 24 of 35 clear pairs of films rightly, and wrongly makes nitride faster than silica in dilute HF, and Ge slower than Si in H₂O₂."], "members": [{"member": "SiH₂(GeH₃)–GeH₃", "note": "Associative.", "ωB97M-V": 77.5, "PBE0-D3(BJ)": 87.0, "r²SCAN-D4": 78.8, "LC-ωPBE-D3(BJ)": 101.3, "CCSD(T)": 89.4, "ωB97M-V in C-PCM": 69.3}, {"member": "SiH(GeH₃)(OH)–GeH₃", "note": "Associative.", "ωB97M-V": 37.3, "PBE0-D3(BJ)": 43.4, "r²SCAN-D4": 36.4, "LC-ωPBE-D3(BJ)": 61.2, "ωB97M-V in C-PCM": 32.2}, {"member": "Si(GeH₃)(OH)₂–GeH₃", "note": "Associative.", "ωB97M-V": 41.2, "PBE0-D3(BJ)": 47.5, "r²SCAN-D4": 40.8, "LC-ωPBE-D3(BJ)": 49.9, "CCSD(T)": 49.8, "ωB97M-V in C-PCM": 36.4}], "agreement": {"margin": 4.0, "all methods": {"on_each_member's_sign": {"agree": 3, "disagree": 0}, "on_each_pair's_order": {"agree": 2, "disagree": 1}}, "PBE0-D3(BJ) against ωB97M-V": {"on_each_member's_sign": {"agree": 3, "disagree": 0}, "on_each_pair's_order": {"agree": 2, "disagree": 0, "too_close_to_tell": 1}, "mean_difference": 7.3, "mean_absolute_difference_as_percent_of_the_mean_size": 14.0, "mean_absolute_difference_in_changes_between_members_as_percent_of_their_mean_size": 8.5}, "r²SCAN-D4 against ωB97M-V": {"on_each_member's_sign": {"agree": 3, "disagree": 0}, "on_each_pair's_order": {"agree": 2, "disagree": 0, "too_close_to_tell": 1}, "mean_difference": 0.0, "mean_absolute_difference_as_percent_of_the_mean_size": 1.7, "mean_absolute_difference_in_changes_between_members_as_percent_of_their_mean_size": 5.5}, "LC-ωPBE-D3(BJ) against ωB97M-V": {"on_each_member's_sign": {"agree": 3, "disagree": 0}, "on_each_pair's_order": {"agree": 2, "disagree": 0, "too_close_to_tell": 1}, "mean_difference": 18.8, "mean_absolute_difference_as_percent_of_the_mean_size": 36.2, "mean_absolute_difference_in_changes_between_members_as_percent_of_their_mean_size": 37.8}, "ωB97M-V in C-PCM against ωB97M-V": {"on_each_member's_sign": {"agree": 3, "disagree": 0}, "on_each_pair's_order": {"agree": 2, "disagree": 0, "too_close_to_tell": 1}, "mean_difference": -6.03, "mean_absolute_difference_as_percent_of_the_mean_size": 11.6, "mean_absolute_difference_in_changes_between_members_as_percent_of_their_mean_size": 8.5}, "CCSD(T) against ωB97M-V": {"on_each_member's_sign": {"agree": 2, "disagree": 0}, "on_each_pair's_order": {"agree": 1, "disagree": 0}, "mean_difference": 10.2, "mean_absolute_difference_as_percent_of_the_mean_size": 17.3, "mean_absolute_difference_in_changes_between_members_as_percent_of_their_mean_size": 9.1}}}, {"quantity": "the path's highest free energy above the separate reactants at 25 °C, in kJ/mol", "methods_and_checks": ["Each cluster is a free molecule, whose name gives the bond that breaks after a dash, or as atoms 1 and 2 of its SMILES, and one step's rate isn't a film's etch rate. The functionals' values are def2-TZVPD single points by PySCF 2.15.1, in SMD water unless another continuum is named, on B3LYP-D4's structures, which a learned potential proposed, and with B3LYP-D4's vibrations. Any CCSD(T) is Psi4 1.11's DLPNO, with MP2's correction to the basis limit and ωB97M-V's solvation. The separate reactants are the cluster alone, and the etchant with its waters, each at 1 mol/L but for water, which is pure. Every method's barrier is along the path whose top is the lowest found by ωB97M-V, though it may start from a minimum beside that path, and every method's highest free energy is on that same path, which needn't be the lowest by the other methods. These calculations missed their check against measurements. ωB97M-V's barriers are 13 kJ/mol (17%) off on average for molecules in water, and order 49 of 53 clearly different pairs rightly, but its differences are about as far off as the measured ones are large. Against films' etch rates it's 27 kJ/mol (30%) off for Si, Ge and their compounds, and 44 (54%) too low for metals' oxides. It orders only 24 of 35 clear pairs of films rightly, and wrongly makes nitride faster than silica in dilute HF, and Ge slower than Si in H₂O₂."], "members": [{"member": "SiH₂(GeH₃)–GeH₃", "ωB97M-V": 77.5, "PBE0-D3(BJ)": 87.0, "r²SCAN-D4": 78.8, "LC-ωPBE-D3(BJ)": 101.3, "CCSD(T)": 89.4, "ωB97M-V in C-PCM": 69.3}, {"member": "SiH(GeH₃)(OH)–GeH₃", "ωB97M-V": 37.3, "PBE0-D3(BJ)": 43.4, "r²SCAN-D4": 36.4, "LC-ωPBE-D3(BJ)": 61.2, "ωB97M-V in C-PCM": 32.2}, {"member": "Si(GeH₃)(OH)₂–GeH₃", "ωB97M-V": 41.2, "PBE0-D3(BJ)": 47.5, "r²SCAN-D4": 40.8, "LC-ωPBE-D3(BJ)": 49.9, "CCSD(T)": 49.8, "ωB97M-V in C-PCM": 36.4}], "agreement": {"margin": 4.0, "all methods": {"on_each_member's_sign": {"agree": 3, "disagree": 0}, "on_each_pair's_order": {"agree": 2, "disagree": 1}}, "PBE0-D3(BJ) against ωB97M-V": {"on_each_member's_sign": {"agree": 3, "disagree": 0}, "on_each_pair's_order": {"agree": 2, "disagree": 0, "too_close_to_tell": 1}, "mean_difference": 7.3, "mean_absolute_difference_as_percent_of_the_mean_size": 14.0, "mean_absolute_difference_in_changes_between_members_as_percent_of_their_mean_size": 8.5}, "r²SCAN-D4 against ωB97M-V": {"on_each_member's_sign": {"agree": 3, "disagree": 0}, "on_each_pair's_order": {"agree": 2, "disagree": 0, "too_close_to_tell": 1}, "mean_difference": 0.0, "mean_absolute_difference_as_percent_of_the_mean_size": 1.7, "mean_absolute_difference_in_changes_between_members_as_percent_of_their_mean_size": 5.5}, "LC-ωPBE-D3(BJ) against ωB97M-V": {"on_each_member's_sign": {"agree": 3, "disagree": 0}, "on_each_pair's_order": {"agree": 2, "disagree": 0, "too_close_to_tell": 1}, "mean_difference": 18.8, "mean_absolute_difference_as_percent_of_the_mean_size": 36.2, "mean_absolute_difference_in_changes_between_members_as_percent_of_their_mean_size": 37.8}, "ωB97M-V in C-PCM against ωB97M-V": {"on_each_member's_sign": {"agree": 3, "disagree": 0}, "on_each_pair's_order": {"agree": 2, "disagree": 0, "too_close_to_tell": 1}, "mean_difference": -6.03, "mean_absolute_difference_as_percent_of_the_mean_size": 11.6, "mean_absolute_difference_in_changes_between_members_as_percent_of_their_mean_size": 8.5}, "CCSD(T) against ωB97M-V": {"on_each_member's_sign": {"agree": 2, "disagree": 0}, "on_each_pair's_order": {"agree": 1, "disagree": 0}, "mean_difference": 10.2, "mean_absolute_difference_as_percent_of_the_mean_size": 17.3, "mean_absolute_difference_in_changes_between_members_as_percent_of_their_mean_size": 9.1}}}]}